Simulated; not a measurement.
{"property": "nucleation of a metal on a surface: a small cluster, flat against heaped", "metal": "Ru", "atoms": 3, "substrate": "α-cristobalite SiO₂(101) with 4.9 Cl per nm²", "series": ["Ru clusters on α-cristobalite SiO₂(101) with 4.9 Cl per nm², by the number of atoms", "Clusters of 3 atoms on α-cristobalite SiO₂(101) with 4.9 Cl per nm², by the metal", "Clusters of 3 Ru atoms, by the substrate"], "slab": "The slab was cut from the bulk crystal, with two sheets of tetrahedra. Its lowest layers are held at the bulk's places, and their cut bonds are capped with H. Its top was annealed with the learned potential PET-MAD-S 1.6, and r²SCAN+rVV10 then chose among several forms. Its cell has 104 atoms.", "method": "Plane-wave PAW DFT, with a dipole correction, a 2×2 k-mesh and 0.03 eV of Gaussian smearing, from which the energies are extrapolated to none. r²SCAN+rVV10 (cutoff 570 eV) chose the structures. PBEsol (510 eV) and rev-vdW-DF2 (510 eV) relaxed those again wherever they give a value, with no wider search. All are on r²SCAN+rVV10's lattice. In the DFT code each final energy had a search for lower electronic states with collinear spins, which doesn't try every magnetic order. There is no spin–orbit, zero-point or thermal term, and no vibrations were calculated. The free atom is in each method's lowest state, which needn't be the real atom's.", "search": "The learned potentials PET-MAD-S v1.6.0 and PET-OMat-S v1.0.0 (with D3) and a third one relaxed 370 random, grown and altered starts, and any that split or came within 4.3 Å of its periodic image was dropped. r²SCAN+rVV10 at 450 eV on a 1×1 k-mesh shifted off Γ began to relax 21 of their low structures, and went on with 10, of which 5 had the full settings. A potential also chose some of the relaxations' steps, but every structure here ends on DFT's own forces (at most 0.06 eV/Å, or 0.08 in the other relaxed methods).", "definitions": "A cluster is heaped if an atom sits on top of others, or stands over 1.2 Å above one and clearly further from the slab, so an upright one counts. Any other is called flat, and can be tilted, puckered or even three-dimensional. Either may be a saddle. One under which a bond of the slab has parted counts apart, as reacted. Reactions, alloying and defects weren't searched for. But for their difference, the energies are of the lower of flat and heaped, and a positive binding is a gain.", "known_errors": "This method missed our own marks against measurements. In r²SCAN+rVV10, dimers' binding on metals had a median error of 47% (0.09 eV; always guessing the measured median gives 34%), too strong in 6 of 14, with the right sign in 10 of 11 changes over 0.1 eV. Lone atoms' binding, nearly all on metals, had a median error of 26% (0.53 eV; always guessing the measured median gives 15%), too strong in 21 of 26, with the right sign in 48 of 62 changes over 0.1 eV. Whether the flat cluster of six is the lower gave the observed wetting in 50 of 59 pairs, and wrongly said 'wets' in 9 and 'does not wet' in 0, while guessing that metals alone are wetted gets 50. No nitride, silica or passivated face was among these. A search of twice the effort from another seed, on 25 random pairs of this sort, ended over 0.1 eV lower for 8 of 129 structures and as much higher for 1 (by at most 1.2 eV, or 11% of that one's binding against free atoms). It found 6 forms that the first hadn't, and missed 3. With a denser mesh (and a metal one layer thicker) or a wider sheet, the binding per atom of 12 clusters of four against free atoms moved by at most 0.09 eV (2%). Heaped less flat moved by at most 0.11 eV (10% of its mean size), but for one case whose new search missed the lowest heap, by 2.0 eV.", "doubts": ["Some of these results are doubtful; see the notes after them."], "energies_eV": {"heaped less flat, for the whole cluster (positive if flat is lower)": {"r²SCAN+rVV10": 0.01, "PBEsol": 0.0, "rev-vdW-DF2": -0.07}, "binding per atom, against lone adatoms": {"r²SCAN+rVV10": 1.64, "PBEsol": 1.69, "rev-vdW-DF2": 1.8}, "binding of the last atom, against a lone adatom": {"r²SCAN+rVV10": 3.16, "rev-vdW-DF2": 3.19}, "energy per atom over the bulk metal": {"r²SCAN+rVV10": 4.12, "PBEsol": 4.54, "rev-vdW-DF2": 4.26}, "binding per atom, against free atoms": {"r²SCAN+rVV10": 2.55, "PBEsol": 3.22, "rev-vdW-DF2": 2.9}}, "agreement_on_the_sign": {"heaped less flat, for the whole cluster (positive if flat is lower)": "too close to tell, as a value is within 0.05 eV of zero", "binding per atom, against lone adatoms": "all 3 methods agree"}, "reacted_over_the_lowest_intact_in_r²SCAN+rVV10_eV": -1.8, "structures_in_r²SCAN+rVV10": {"surface_cell_ang": [[12.86, 0.0], [-2.05, 12.69]], "flat": {"shape": "planar", "raised_atoms": 0, "distances_between_neighbours_ang": [2.37, 2.37, 2.38], "each_atom's_nearest_in_the_slab_ang": ["Cl 2.71", "Cl 2.58", "Cl 2.62"], "heights_over_the_clean_slab's_highest_atom_but_H_ang": [1.54, 0.78, 0.89], "largest_move_of_a_slab_atom_but_H_ang": 0.32, "bader_charge_e": 0.07, "atoms'_Hirshfeld_moments_muB": [2.7, 2.5, 2.6], "moment_of_the_cell_muB": 8.0, "highest_filled_and_lowest_empty_level_on_the_mesh_from_the_vacuum_eV": [-3.56, -2.71], "binding_within_the_cluster_lifted_off_and_frozen_eV": 6.57, "binding_of_that_frozen_cluster_to_the_slab_eV": 1.07, "distance_to_its_periodic_image_ang": 10.6, "atoms_from_its_middle_ang": ["Ru 0.43 -1.22 0.47", "Ru 0.91 0.98 -0.29", "Ru -1.34 0.24 -0.18"], "nearest_slab_atoms_ang": ["Cl 1.83 3.00 -1.60", "Cl -3.81 0.18 -1.04", "Cl 0.09 -3.37 -1.15", "O -2.16 1.73 -2.94"]}, "heaped": {"shape": "planar", "raised_atoms": 1, "distances_between_neighbours_ang": [2.35, 2.37, 2.38], "each_atom's_nearest_in_the_slab_ang": ["Cl 2.59", "Cl 2.56", "Cl 3.97"], "heights_over_the_clean_slab's_highest_atom_but_H_ang": [0.98, 0.87, 2.69], "largest_move_of_a_slab_atom_but_H_ang": 0.2, "bader_charge_e": 0.06, "atoms'_Hirshfeld_moments_muB": [2.5, 2.5, 2.8], "moment_of_the_cell_muB": 8.0, "highest_filled_and_lowest_empty_level_on_the_mesh_from_the_vacuum_eV": [-3.53, -2.57], "binding_within_the_cluster_lifted_off_and_frozen_eV": 6.58, "binding_of_that_frozen_cluster_to_the_slab_eV": 1.06, "distance_to_its_periodic_image_ang": 10.8, "atoms_from_its_middle_ang": ["Ru -1.25 -0.23 -0.53", "Ru 0.90 0.80 -0.65", "Ru 0.35 -0.57 1.18"], "nearest_slab_atoms_ang": ["Cl 1.94 2.69 -2.02", "Cl -3.65 -0.13 -1.51"]}, "reacted": {"shape": "planar", "distances_between_neighbours_ang": [2.14, 2.3], "each_atom's_nearest_in_the_slab_ang": ["Si 2.24, Cl 2.32, Cl 2.49", "Cl 2.35", "Cl 2.35, Cl 2.42"], "heights_over_the_clean_slab's_highest_atom_but_H_ang": [-0.05, 0.1, 0.36], "slab_bonds_parted": {"Cl–Si": 1}, "largest_move_of_a_slab_atom_but_H_ang": 1.96, "bader_charge_e": 0.27, "atoms'_Hirshfeld_moments_muB": [0.0, 0.8, 1.1], "moment_of_the_cell_muB": 2.0, "highest_filled_and_lowest_empty_level_on_the_mesh_from_the_vacuum_eV": [-3.99, -3.13], "distance_to_its_periodic_image_ang": 9.7, "atoms_from_its_middle_ang": ["Ru 1.52 -1.01 -0.19", "Ru 0.23 0.89 -0.04", "Ru -1.75 0.12 0.22"], "nearest_slab_atoms_ang": ["Si 0.93 -1.28 -2.33", "Cl -0.49 -1.83 0.62", "Cl 0.73 3.19 -0.06", "Cl -3.02 2.07 -0.45", "Cl 3.90 -0.27 -0.27", "O 1.75 -2.61 -2.92", "O -2.07 0.60 -2.91", "O -3.19 -1.66 -2.02", "O 1.33 -0.12 -3.46"]}}, "lone_adatom": {"binding_against_the_free_atom_eV": {"r²SCAN+rVV10": 0.91, "PBEsol": 1.54, "rev-vdW-DF2": 1.1}, "in_r²SCAN+rVV10": {"each_atom's_nearest_in_the_slab_ang": ["Si 2.36, Cl 2.43, Cl 2.53, O 2.57"], "heights_over_the_clean_slab's_highest_atom_but_H_ang": [-0.04], "largest_move_of_a_slab_atom_but_H_ang": 0.96, "bader_charge_e": 0.1, "atoms'_Hirshfeld_moments_muB": [1.9], "moment_of_the_cell_muB": 2.0, "highest_filled_and_lowest_empty_level_on_the_mesh_from_the_vacuum_eV": [-4.47, -2.89]}}, "free_atom's_unpaired_electrons": {"r²SCAN+rVV10": 4.0, "PBEsol": 4.0, "rev-vdW-DF2": 4.0, "HSE06+D3(BJ)": 4.0}, "bulk_metal_cohesive_energy_eV": {"r²SCAN+rVV10": 6.67, "PBEsol": 7.77, "rev-vdW-DF2": 7.16}, "clean_slab_in_r²SCAN+rVV10": {"band_edges_from_the_vacuum_on_a_2x2_mesh_through_Gamma_eV": [-8.56, -1.8]}, "other_runs": "Those of the lone adatom, the clean slab and the other references are in this pair's record of two atoms, and each smaller cluster's in its own.", "notes_on_the_results": {"doubts": ["Under the lone adatom, a slab atom over 4.5 Å away moved by 0.5 Å, so its energy may include a change of the surface itself.", "With 1, 2 and 3 Ru a reacted structure lies lower in r²SCAN+rVV10, so the intact ones that the energies use are only metastable."]}, "run_times": ["relaxations with a learned potential, and not DFT, 4 runs (107 atoms): 1 to 14 s each on one shared H100.", "search for a cluster's structures on the learned potential PET-MAD-S v1.6.0 (107 atoms): 484 s on 8 vCPUs (Intel Xeon).", "search for a cluster's structures on the learned potential PET-OMat-S v1.0.0 (107 atoms): 499 s on 8 vCPUs (AMD EPYC).", "r²SCAN+rVV10 points of a first look at a cluster, in the DFT code, 12 runs (107 atoms): 389 to 1,078 s each on 8 vCPUs (AMD EPYC 9755, Intel Xeon).", "r²SCAN+rVV10 points of a first look at a cluster (first steps chosen on PET-MAD-S v1.6.0, corrected to them), in the DFT code, 4 runs (107 atoms): 417 to 693 s each on 8 vCPUs (AMD EPYC 9755, Intel Xeon).", "r²SCAN+rVV10 points of a first look at a cluster (first steps chosen on PET-OMat-S v1.0.0, corrected to them), in the DFT code, 5 runs (107 atoms): 515 to 726 s each on 8 vCPUs (AMD EPYC 9755, Intel Xeon).", "r²SCAN+rVV10 points that relax a cluster, in the DFT code, 9 runs (107 atoms): 197 to 437 s each on 8 vCPUs (AMD EPYC 9755, Intel Xeon).", "r²SCAN+rVV10 points that relax a cluster (first steps chosen on PET-MAD-S v1.6.0, corrected to them), in the DFT code (107 atoms): 310 s on 8 vCPUs (AMD EPYC 9755).", "r²SCAN+rVV10 points that relax a cluster, with the search for lower states, in the DFT code, 4 runs (107 atoms): 617 to 1,549 s each on 16 vCPUs (AMD EPYC, Intel Xeon).", "r²SCAN+rVV10 points that relax a cluster, with the search for lower states (first steps chosen on PET-MAD-S v1.6.0, corrected to them), in the DFT code (107 atoms): 905 s on 16 vCPUs (Intel Xeon).", "PBEsol points that relax a cluster, with the search for lower states, in the DFT code, 2 runs (107 atoms): 324 to 621 s each on 16 vCPUs (AMD EPYC 9755, Intel Xeon 6975P-C).", "rev-vdW-DF2 points that relax a cluster, with the search for lower states, in the DFT code, 2 runs (107 atoms): 345 to 727 s each on 16 vCPUs (AMD EPYC, Intel Xeon).", "r²SCAN+rVV10 single points of a cluster lifted off its slab, with the search for lower states, in the DFT code, 2 runs (3 atoms): 202 to 600 s each on 8 vCPUs (AMD EPYC, Intel Xeon)."]}